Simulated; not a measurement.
{"property": "how strain changes a point defect's energies", "host": "monoclinic ZrO2", "formula": "ZrO2", "defect": "Ga on a site of Zr paired with Ge on a site of Zr", "symbol": "Ga_Zr–Ge_Zr", "method": "Plane-wave PAW DFT, in a supercell of 144 sites with one k-point away from Γ, Gaussian smearing of 0.01 eV and no symmetry, at 0 K and without vibrations, dispersion or spin–orbit coupling. Each charge starts from its own lowest site, structure and spin, which a search of many sites, rebonded shapes and random moves had found in r²SCAN and HSE06, without strain and with an older build. HSE06 relaxed the atoms to 0.005 eV/Å without strain, and to 0.01 at each strain of the series. DD-r²SCAN and r²SCAN each moved the atoms again, without strain. Each method has its own lattice and elastic constants, and its cutoff's middle is 510 eV in HSE06, 570 eV in DD-r²SCAN and 570 eV in r²SCAN. DD-r²SCAN is a dielectric-dependent global hybrid on r²SCAN, whose 20.6% of exact exchange is the inverse of r²SCAN's optical permittivity. Each relaxed cell was searched for lower electronic states. A strained one starts from the unstrained structure and magnetic order, so another form may come lower under strain. Dipoles come from the stress less the perfect supercell's, averaged over the defect's own symmetry. Charged formation energies have Kumagai and Oba's correction, with r²SCAN's static permittivity and its slope in the strain. Their dipoles take the band edge's own slope, in place of the program's estimated offset.", "known_error": "Against measurements, and as a share of their mean size, HSE06 missed the volumes of 12 dopants in Si, Ge, GaAs and diamond by 20% on average, the pressure shifts of 16 levels in Si, Ge, GaAs and InP by 19%, and the traceless dipoles of 6 defects in Si and diamond by 26%, with every clear sign right. Most of those levels' shifts are largely the band's own. No other host was checked, and so no oxide or nitride.", "definitions": "Strain and stress are positive in tension. The conventional cell's a lies along x and its b in the plane of x and y, and tensors are listed as xx, yy, zz, yz, xz and xy. The elastic dipole is minus the formation energy's slope in the strain, with the atoms' chemical potentials fixed. The relaxation volume is that energy's slope in the pressure, where 1 Å³ is 6.24 meV/GPa. It's the crystal's change of volume at a fixed number of sites. An atom's listed neighbours are only its nearest, and may leave out bonds that are over about a tenth longer. A charged defect's values depend on where its electrons go, and have the Fermi level tied to the valence band's top unless they name the conduction band. Where a strain splits either edge, dipoles and slopes take its mean, while the series takes the highest valence state and the lowest conduction one. Under biaxial strain the crystal is a film on the named plane with a free face, and under uniaxial stress a bar along the named direction with free sides, both by linear elasticity. The values hold only for the printed form and its copies under the host's symmetry. Any form on an unlike site or along an unlike bond wasn't strained, though it can lie close in energy and have slopes of the other sign.", "notes": ["By the search it can also take the charge 0, +1 and +2, at which it wasn't strained."], "host_crystal": {"space_group": "P2_1/c", "a_b_c_Å": {"HSE06": [5.15, 5.197, 5.323], "DD-r²SCAN": [5.135, 5.199, 5.305], "r²SCAN": [5.153, 5.225, 5.33]}, "β_in_HSE06_degrees": 99.6, "volume_per_atom_Å3": {"HSE06": 11.71, "DD-r²SCAN": 11.65, "r²SCAN": 11.8}, "bulk_modulus_GPa": {"HSE06": 203, "DD-r²SCAN": 185, "r²SCAN": 176}, "elastic_constants_in_HSE06_GPa": {"C11": 344, "C12": 177, "C13": 107, "C15": 45, "C22": 393, "C23": 170, "C25": -6, "C33": 293, "C35": 1, "C44": 87, "C46": -10, "C55": 92, "C66": 130}, "band_gap_eV": {"HSE06": 5.3, "DD-r²SCAN": 6.02, "r²SCAN": 4.15}, "gap_under_pressure_meV_per_GPa": {"HSE06": -3.6, "DD-r²SCAN": 1.9, "r²SCAN": 0.8}, "dipole_to_add_per_unit_charge_for_the_conduction_band_in_HSE06_eV": [0.1, 3.7, -3.5, 0.0, -2.1, 0.0]}, "states": [{"charge": -1, "net_spin_μB": 0, "structure_in_HSE06": {"point_group_within_0.1_Å": "1", "in_words": "One Ga has 5 O at 1.91 to 2.06 Å, and lies 0.18 Å from a site of Zr, which in the perfect crystal has 7 neighbours at a mean 2.15 Å. One Ge has 5 O at 1.85 to 1.96 Å, and lies 0.21 Å from a site of Zr, which in the perfect crystal has 7 neighbours at a mean 2.15 Å. The host's other largest moves are O by 0.51 Å and O by 0.42 Å.", "nearest_atoms_Å": ["Ga -0.23 -1.51 1.38", "Ge 0.23 1.51 -1.38", "O -0.67 2.87 -0.50", "O -1.25 0.42 -1.57", "O 1.08 0.47 -0.09", "O -1.76 -0.40 1.08", "O -1.19 -2.96 2.18", "O -0.39 2.15 -3.07", "O 1.78 2.52 -2.03", "O 0.61 -0.22 2.64", "O 1.38 -2.45 0.53", "O -0.87 -2.20 -0.46", "O 1.69 2.83 0.69"]}, "Bader_charges_and_volumes_in_HSE06": "Ga +2.03 e and 7.8 Å³; Ge +2.55 e and 6.6 Å³; the perfect host's O -1.36 e and 12.7 Å³; the perfect host's Zr +2.73 e and 9.8 Å³", "elastic_dipole_eV": {"HSE06": [-7.4, -15.7, -1.0, 0.6, 2.0, 3.3], "DD-r²SCAN": [-7.2, -18.8, 0.9, 0.2, 1.6, 3.6], "r²SCAN": [-6.1, -17.2, 1.1, 0.1, 1.8, 3.5]}, "relaxation_volume_Å3": {"HSE06": -4.6, "DD-r²SCAN": -2.7, "r²SCAN": -2.6}, "relaxation_volume_with_the_Fermi_level_at_the_conduction_band_Å3": {"HSE06": -4.0, "DD-r²SCAN": -3.0, "r²SCAN": -2.7}, "slopes_of_the_formation_energy": {"meV_per_%_of_biaxial_strain": {"(0 0 1)": {"HSE06": 229, "DD-r²SCAN": 275, "r²SCAN": 251}}, "meV_per_%_of_strain_under_uniaxial_stress": {"[1 0 0]": {"HSE06": 20, "DD-r²SCAN": -1, "r²SCAN": -2}}}}, {"charge": -3, "net_spin_μB": 0, "structure_in_HSE06": {"point_group_within_0.1_Å": "1", "in_words": "One Ga has 5 O at 1.93 to 2.11 Å, and lies 0.16 Å from a site of Zr, which in the perfect crystal has 7 neighbours at a mean 2.15 Å. One Ge has 3 O at 1.93 to 2.01 Å, and lies 0.29 Å from a site of Zr, which in the perfect crystal has 7 neighbours at a mean 2.15 Å. The host's other largest moves are O by 0.46 Å and O by 0.39 Å.", "nearest_atoms_Å": ["Ge -0.30 1.51 1.32", "Ga 0.30 -1.51 -1.32", "O 1.24 -0.45 -0.01", "O -1.91 0.47 1.12", "O -1.29 -0.41 -1.52", "O -0.68 -2.97 -0.47", "O -1.24 3.02 2.16", "O -0.35 -2.20 -3.10", "O -0.84 2.23 -0.48", "O 1.92 -2.61 -2.12", "O 1.72 -2.84 0.68"]}, "Bader_charges_and_volumes_in_HSE06": "Ga +2.04 e and 7.4 Å³; Ge +1.44 e and 13.2 Å³", "elastic_dipole_eV": {"HSE06": [15.5, 3.1, 5.0, -1.9, 1.4, -4.0], "DD-r²SCAN": [17.6, 1.5, 10.2, -1.9, 0.9, -4.4], "r²SCAN": [16.5, 1.4, 9.1, -1.6, 1.1, -4.1]}, "relaxation_volume_Å3": {"HSE06": 6.9, "DD-r²SCAN": 11.3, "r²SCAN": 10.8}, "relaxation_volume_with_the_Fermi_level_at_the_conduction_band_Å3": {"HSE06": 8.6, "DD-r²SCAN": 10.4, "r²SCAN": 10.4}, "slopes_of_the_formation_energy": {"meV_per_%_of_biaxial_strain": {"(0 0 1)": {"HSE06": -133, "DD-r²SCAN": -85, "r²SCAN": -83}}, "meV_per_%_of_strain_under_uniaxial_stress": {"[1 0 0]": {"HSE06": -129, "DD-r²SCAN": -162, "r²SCAN": -149}}}}], "levels": [{"transition": "(-1/-3)", "notes": ["These charges' lowest forms are different centres, on unlike sites, along unlike axes or with their parts exchanged. So this level and its shifts hold only if the defect can move from one to the other."], "above_the_valence_band_eV": {"HSE06": 3.98, "DD-r²SCAN": 4.47, "r²SCAN": 3.19}, "growth_of_its_distance_from_the_valence_band_meV_per_GPa": {"HSE06": 36, "DD-r²SCAN": 44, "r²SCAN": 42}, "growth_of_its_distance_from_the_conduction_band_meV_per_GPa": {"HSE06": -39, "DD-r²SCAN": -42, "r²SCAN": -41}}], "agreement_of_the_methods": "Each of the defect's volumes and slopes has 3 methods. Of the 10 that aren't close to zero, they differ on the sign of 1 (the uniaxial slope for the charge -1 on [1 0 0]), and their range is a median 26% of the largest size. They agree on the order of the charges' volumes.", "series_in_HSE06": {"hydrostatic_pressure": {"volume_change_%": [-1.5, 0.0, 1.5], "pressure_GPa": [2.91, 0.0, -3.05], "band_gap_eV": [5.294, 5.296, 5.311], "charge_-1": {"change_in_formation_energy_meV": [-78, 0, 88], "mean_distance_from_Ga_to_its_5_nearest_O_Å": [1.983, 1.987, 1.992], "mean_distance_from_Ge_to_its_5_nearest_O_Å": [1.893, 1.89, 1.888]}, "charge_-3": {"change_in_formation_energy_meV": [164, 0, -112], "mean_distance_from_Ga_to_its_5_nearest_O_Å": [1.987, 1.991, 1.995], "mean_distance_from_Ge_to_its_3_nearest_O_Å": [1.971, 1.969, 1.971]}, "(-1/-3)_between_different_centres_above_the_valence_band_eV": [4.104, 3.984, 3.883]}, "biaxial_strain_on_(0 0 1)": {"strain_%": [-2.0, -1.0, 0.0, 1.0, 2.0], "stress_GPa": [-8.19, -4.09, 0.0, 3.97, 7.74], "volume_change_per_unit_strain": 1.05, "band_gap_eV": [5.553, 5.396, 5.296, 5.226, 5.17], "rise_of_the_valence_top_beyond_its_mean_slope_meV": [-42, -12, 0, -10, -36], "charge_-1": {"change_in_formation_energy_meV": [-543, -252, 0, 200, 340], "mean_distance_from_Ga_to_its_5_nearest_O_Å": [1.972, 1.98, 1.987, 1.994, 2.001], "mean_distance_from_Ge_to_its_5_nearest_O_Å": [1.881, 1.887, 1.89, 1.89, 1.892]}, "charge_-3": {"change_in_formation_energy_meV": [280, 139, 0, -134, -274], "mean_distance_from_Ga_to_its_5_nearest_O_Å": [1.972, 1.982, 1.991, 1.998, 2.006], "mean_distance_from_Ge_to_its_3_nearest_O_Å": [1.959, 1.964, 1.969, 1.973, 1.975]}, "(-1/-3)_between_different_centres_above_the_valence_band_eV": [4.395, 4.179, 3.984, 3.817, 3.677]}, "uniaxial_stress_along_[1 0 0]": {"strain_%": [-1.0, 0.0, 1.0], "stress_GPa": [-2.3, 0.0, 2.43], "volume_change_per_unit_strain": 0.47, "band_gap_eV": [5.296, 5.296, 5.285], "charge_-1": {"change_in_formation_energy_meV": [-17, 0, 23], "mean_distance_from_Ga_to_its_5_nearest_O_Å": [1.986, 1.987, 1.988], "mean_distance_from_Ge_to_its_5_nearest_O_Å": [1.89, 1.89, 1.89]}, "charge_-3": {"change_in_formation_energy_meV": [130, 0, -129], "mean_distance_from_Ga_to_its_5_nearest_O_Å": [1.987, 1.991, 1.995], "mean_distance_from_Ge_to_its_3_nearest_O_Å": [1.972, 1.969, 1.967]}, "(-1/-3)_between_different_centres_above_the_valence_band_eV": [4.057, 3.984, 3.908]}}, "run_times": ["HSE06 relaxation and search for lower states of the perfect supercell, in the DFT code (144 atoms): 37 s on one H200.", "HSE06 relaxation and search for lower states, in the DFT code, 2 runs (144 atoms): 33 to 46 s each on one H100.", "HSE06 relaxations and searches for lower states under strain of the perfect supercell, in the DFT code, 2 runs (144 atoms): 54 to 107 s each on one H100.", "HSE06 relaxations and searches for lower states under strain of the perfect supercell, in the DFT code (144 atoms): 51 s on one H200.", "HSE06 relaxations and searches for lower states under strain, in the DFT code, 2 runs (144 atoms): 212 to 224 s each on one H100.", "DD-r²SCAN relaxation and search for lower states of the perfect supercell, in the DFT code (144 atoms): 49 s on one H200.", "DD-r²SCAN relaxation and search for lower states, in the DFT code, 2 runs (144 atoms): 47 to 58 s each on one H100.", "r²SCAN relaxation and search for lower states of the perfect supercell, in the DFT code (144 atoms): 147 s on 8 vCPUs (AMD EPYC).", "r²SCAN relaxation and search for lower states, in the DFT code, 2 runs (144 atoms): 268 to 318 s each on 8 vCPUs (AMD EPYC 9755)."]}